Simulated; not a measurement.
{"formula": "Mg2Al3Sn", "space_group": "R-3m", "property": "Bader charges", "method": {"name": "r²SCAN, with Bader's analysis of the density", "program": "our DFT code", "known_error": "In our tests on over 100 crystals, our DFT code's and VASP's mean charges of an element differed by 0.01 e in the median, and by about 0.3 e at most, in perchlorates, where our DFT code's match a calculation with all the electrons."}, "notes": ["A Bader charge is not an oxidation state: in a salt it's usually smaller, and in an alloy it also counts how the atoms share the space.", "Our own script averages the atoms' charges, and gives any maximum of the density on a bond between two like atoms of a non-metal or metalloid to those atoms.", "Electrons between the atoms, as in an electride, count as an atom's unless the density has a maximum there.", "The values leave out spin–orbit coupling."], "structure": {"cell": {"a": 5.319, "c": 15.052}, "sites": [["Mg", "6c", 0, 0, 0.3919], ["Al", "9d", 0.5, 0, 0.5], ["Sn", "3a", 0, 0, 0]], "relaxed_in": "r²SCAN", "starting_structure": "a guess, made by putting other elements into a known structure and scaling its cell"}, "values": {"mean_charges_e": {"Mg": 1.5, "Al": -0.38, "Sn": -1.86}, "mean_basin_volumes_Å3": {"Mg": 8.1, "Al": 22.2, "Sn": 40.1}}, "ground_state": {"method": "r²SCAN", "program": "our DFT code", "energy_above_hull_meV_per_atom": 204, "magnetic_order": "none"}, "run_times": {"this_property": ["Our DFT code, r²SCAN single point with Bader charges (6 atoms, 800 k-points): 13 s on 4 vCPUs (AMD EPYC)."]}}